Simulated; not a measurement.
{"series": "Core-level shifts of the host's atoms around native defects in quartz-type GeO₂", "what_changes": "the defect, its site and its charge", "about": "These values are gathered from the members' own records, and the series may have further members that aren't given here. A pair of members is compared in the methods that have both. The methods disagree on it if two put it in opposite orders, each by more than any stated margin, and it's otherwise too close to tell if one is within that margin. Signs are counted likewise. A percentage is null where the mean size is within the margin. Agreement between methods doesn't show that they're right.", "quantities": [{"quantity": "the O 1s shift of any O that is bonded to H, or else of the defect's own O, or else of the one whose bonds it changes most, or if our count of bonds finds none, of the one within 5.5 Å that has the largest initial-state shift, against its own site in the perfect crystal (or, if it's on none, the mean of the sites), in eV", "methods_and_checks": ["Each is a ΔSCF shift in VASP, with a whole core hole, on r²SCAN's structure in a cell of 126 sites, and is positive for a higher binding energy. A small v is a vacancy. This method missed its lab check: r²SCAN's shifts of hosts' atoms were a mean 56% off those measured for the same bonds at surfaces, at interfaces and in films, mostly too large at charged defects and too small at neutral ones, and its shifts of guests were 89% off. That of Si–H in silicon had the wrong sign, and no metal's line was checked."], "members": [{"member": "v_Ge(-2)", "note": "The O is part of the defect itself, on no site of O's own or sharing one, and has 1 O at 1.48 Å and 1 Ge at 1.82 Å. Another O shifts the other way, by -2.56 eV in r²SCAN. With the hole the lowest empty level lies only 0.08 eV in r²SCAN and 0.04 eV in PBEsol above the highest filled one, at this k-point, and the far atoms feel only part of the charge that they do of a hole in the perfect crystal (68% in PBEsol). So some charge may have fallen towards that hole, or another final state may lie close by, and this shift is less sure.", "r²SCAN": 0.27, "HSE06": 0.36, "PBEsol": 0.23}, {"member": "v_Ge(-4)", "note": "The O is part of the defect itself, on no site of O's own or sharing one, and has 2 Ge at 1.75 to 1.92 Å. It was chosen for its initial-state shift. In r²SCAN the core levels of the atoms far from v_Ge(-4) scatter by 0.15 eV, so its alignment is less sure, and any error in that moves all its shifts alike.", "r²SCAN": -3.37, "HSE06": -3.4, "PBEsol": -3.31}, {"member": "v_Ge(0)", "note": "The O is part of the defect itself, on no site of O's own or sharing one, and has 2 O at 1.42 to 1.48 Å.", "r²SCAN": 3.24, "HSE06": 3.34, "PBEsol": 3.2}, {"member": "v_Ge–v_O(-2)", "note": "The O is on or near a site of its own, 2.0 Å from the nearest part of the defect, and has 1 Ge at 1.68 Å. In r²SCAN the core levels of the atoms far from v_Ge–v_O(-2) scatter by 0.18 eV, so its alignment is less sure, and any error in that moves all its shifts alike.", "r²SCAN": -3.7, "HSE06": -3.82, "PBEsol": -3.59}, {"member": "v_O(+2)", "note": "The O is on or near a site of its own, 1.9 Å from the nearest part of the defect, and has 3 Ge at 1.87 to 1.93 Å.", "r²SCAN": 2.47, "HSE06": 2.53, "PBEsol": 2.37}, {"member": "v_O(0)", "note": "The O is on or near a site of its own, 2.9 Å from the nearest part of the defect, and has 2 Ge at 1.75 to 1.77 Å. It was chosen for its initial-state shift.", "r²SCAN": -0.35, "HSE06": -0.37, "PBEsol": -0.33}, {"member": "v_O–v_O(+2)", "note": "The O is on or near a site of its own, 1.9 Å from the nearest part of the defect, and has 3 Ge at 1.88 to 1.92 Å. In r²SCAN the core levels of the atoms far from v_O–v_O(+2) scatter by 0.25 eV, so its alignment is less sure, and any error in that moves all its shifts alike.", "r²SCAN": 2.34, "HSE06": 2.39, "PBEsol": 2.25}, {"member": "v_O–v_O(0)", "note": "The O is on or near a site of its own, 2.8 Å from the nearest part of the defect, and has 2 Ge at 1.74 to 1.77 Å. It was chosen for its initial-state shift.", "r²SCAN": -0.33, "HSE06": -0.35, "PBEsol": -0.31}], "agreement": {"margin": 0.1, "all methods": {"on_each_member's_sign": {"agree": 8, "disagree": 0}, "on_each_pair's_order": {"agree": 27, "disagree": 0, "too_close_to_tell": 1}}, "HSE06 against r²SCAN": {"on_each_member's_sign": {"agree": 8, "disagree": 0}, "on_each_pair's_order": {"agree": 27, "disagree": 0, "too_close_to_tell": 1}, "mean_difference": 0.0138, "mean_absolute_difference_as_percent_of_the_mean_size": 3.0, "mean_absolute_difference_in_changes_between_members_as_percent_of_their_mean_size": 2.8}, "PBEsol against r²SCAN": {"on_each_member's_sign": {"agree": 8, "disagree": 0}, "on_each_pair's_order": {"agree": 27, "disagree": 0, "too_close_to_tell": 1}, "mean_difference": -0.0075, "mean_absolute_difference_as_percent_of_the_mean_size": 3.0, "mean_absolute_difference_in_changes_between_members_as_percent_of_their_mean_size": 2.8}}}, {"quantity": "the Ge 2p shift of the defect's own Ge, or else of the one whose bonds it changes most, or if our count of bonds finds none, of the one within 5.5 Å that has the largest initial-state shift, against its own site in the perfect crystal (or, if it's on none, the mean of the sites), in eV", "methods_and_checks": ["Each is a ΔSCF shift in VASP, with a whole core hole, on r²SCAN's structure in a cell of 126 sites, and is positive for a higher binding energy. A small v is a vacancy. This method missed its lab check: r²SCAN's shifts of hosts' atoms were a mean 56% off those measured for the same bonds at surfaces, at interfaces and in films, mostly too large at charged defects and too small at neutral ones, and its shifts of guests were 89% off. That of Si–H in silicon had the wrong sign, and no metal's line was checked."], "members": [{"member": "v_Ge(-2)", "note": "The Ge is on or near a site of its own, 1.9 Å from the nearest part of the defect, and has 5 O at 1.80 to 1.91 Å and 1 Ge at 2.70 Å.", "r²SCAN": -1.64, "HSE06": -1.66, "PBEsol": -1.64}, {"member": "v_Ge(-4)", "note": "The Ge is on or near a site of its own, 1.9 Å from the nearest part of the defect, and has 5 O at 1.78 to 1.92 Å and 1 Ge at 2.69 Å. In r²SCAN the core levels of the atoms far from v_Ge(-4) scatter by 0.15 eV, so its alignment is less sure, and any error in that moves all its shifts alike.", "r²SCAN": -2.43, "HSE06": -2.45, "PBEsol": -2.43}, {"member": "v_Ge(0)", "note": "The Ge is on or near a site of its own, 1.7 Å from the nearest part of the defect, and has 4 O at 1.73 to 1.82 Å. It was chosen for its initial-state shift. Another Ge's initial-state shift in r²SCAN is the other way, -0.16 eV against this one's +0.35.", "r²SCAN": 0.23, "HSE06": 0.29, "PBEsol": 0.2}, {"member": "v_Ge–v_O(-2)", "note": "The Ge is on or near a site of its own, 2.2 Å from the nearest part of the defect, and has 5 O at 1.81 to 1.93 Å. In r²SCAN the core levels of the atoms far from v_Ge–v_O(-2) scatter by 0.18 eV, so its alignment is less sure, and any error in that moves all its shifts alike.", "r²SCAN": -1.07, "HSE06": -1.06, "PBEsol": -1.09}, {"member": "v_O(+2)", "note": "The Ge is part of the defect itself, on no site of Ge's own or sharing one, and has 4 O at 1.72 to 2.01 Å. It was chosen for its initial-state shift.", "r²SCAN": 1.78, "HSE06": 1.86, "PBEsol": 1.7}, {"member": "v_O(0)", "note": "The Ge is on or near a site of its own, 1.5 Å from the nearest part of the defect, and has 3 O at 1.77 to 1.78 Å and 1 Ge at 2.51 Å.", "r²SCAN": -0.31, "HSE06": -0.3, "PBEsol": -0.29}, {"member": "v_O–v_O(+2)", "note": "The Ge is on or near a site of its own, 1.3 Å from the nearest part of the defect, and has 2 O at 1.80 to 1.83 Å. In r²SCAN the core levels of the atoms far from v_O–v_O(+2) scatter by 0.25 eV, so its alignment is less sure, and any error in that moves all its shifts alike.", "r²SCAN": 0.06, "HSE06": 0.06, "PBEsol": 0.14}, {"member": "v_O–v_O(0)", "note": "The Ge is on or near a site of its own, 1.5 Å from the nearest part of the defect, and has 3 O at 1.77 Å and 1 Ge at 2.49 Å.", "r²SCAN": -0.3, "HSE06": -0.29, "PBEsol": -0.28}], "agreement": {"margin": 0.1, "all methods": {"on_each_member's_sign": {"agree": 7, "disagree": 0, "too_close_to_tell": 1}, "on_each_pair's_order": {"agree": 26, "disagree": 0, "too_close_to_tell": 2}}, "HSE06 against r²SCAN": {"on_each_member's_sign": {"agree": 7, "disagree": 0, "too_close_to_tell": 1}, "on_each_pair's_order": {"agree": 27, "disagree": 0, "too_close_to_tell": 1}, "mean_difference": 0.0163, "mean_absolute_difference_as_percent_of_the_mean_size": 2.7, "mean_absolute_difference_in_changes_between_members_as_percent_of_their_mean_size": 2.7}, "PBEsol against r²SCAN": {"on_each_member's_sign": {"agree": 7, "disagree": 0, "too_close_to_tell": 1}, "on_each_pair's_order": {"agree": 26, "disagree": 0, "too_close_to_tell": 2}, "mean_difference": -0.00125, "mean_absolute_difference_as_percent_of_the_mean_size": 3.2, "mean_absolute_difference_in_changes_between_members_as_percent_of_their_mean_size": 3.5}}}]}